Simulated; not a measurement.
{"material": "F-43m CuI(110) on I-42d SiO₂(110)", "family": "junctions of semiconductors and insulators", "design": {"substrate": "SiO2 I-42d", "film": "CuI", "fit": 1}, "method": "One abrupt interface between two stoichiometric slabs in vacuum, at 0 K, with the film strained to the substrate. Indices are on the axes of each space group's standard setting. Each crystal was relaxed beforehand in r²SCAN+rVV10 in VASP. The learned potential PET-MAD ranked its faces and endings, and with D3 chose the arrangement, and but for magnetic metals and some other magnets set the film's thinning and inner displacements and each slab's far face, which DFT holds as they are. r²SCAN+rVV10 in our DFT code (PAW, 480 eV, dipole correction) relaxed up to 6 Å on each side of the interface, and the same atoms of each slab alone, for up to three pairs of endings. The values are those of the pair with the highest work of separation less the cost of its two cuts, which is the potential's less what the bare slabs gain in DFT. Band edges are those of the unstrained bulk crystals in HSE06, plus any spin–orbit shift from r²SCAN in VASP, lined up by the atoms' potentials in each slab's middle, and followed to the interface along any field there.", "check_against_measurements": {"summary": "The valence offsets were compared with published measurements on 103 pairs, whatever face was measured, and the conduction offsets on 40, many of them derived from measured gaps. They were 0.91 and 0.93 eV off (root mean square). Half of the valence offsets were within 0.38 eV, but 19 missed by over 1 eV, and the worst by 3.9 eV. Sorted afterwards, those with a face that is said to be made neutral by a partly filled plane, or with a warning of a field, did no better than predicting no change, and those with a gap of over 6 eV were about 1.2 eV off. The work and the dipole are unchecked. About a fifth of the library was added after this comparison: most of its magnets, ordered alloys and semimetals, every crystal of over 24 atoms, and those with Pr, Nd or a noble gas.", "properties": {"valence offset": {"bar": "missed, with a mean error in a change of 0.92 eV, against a bar of 0.35 and 1.76 for predicting no change", "least_change_taken_as_resolved": "0.95 eV"}, "conduction offset": {"bar": "missed, with a mean error in a change of 0.70 eV, against a bar of 0.35 and 1.42 for predicting no change", "least_change_taken_as_resolved": "0.95 eV"}}}, "known_limit": "Our DFT code often warns that a k-mesh, which is shifted off Γ, lacks the crystal's symmetry. For 107 bulk crystals with that warning, the HSE06 gaps were within 0.1 eV of VASP's. Its effect on the slabs is untested.", "warnings": ["Nothing tests how far the two crystals would react in time, or whether this interface could be grown. Other faces, endings or oxygen contents can give very different values."], "caution": "Some of these results are doubtful; see the notes after them.", "substrate": {"formula": "SiO2", "space_group": "I-42d", "lattice_lengths_A": [4.886, 4.886, 7.298], "face": "(110)", "cells_in_the_ending": 1, "outer_planes_before_relaxing": "O, Si at 0.5 Å, O at 1.0 Å, O at 1.7 Å", "on_the_relaxed_bare_face": "each element's outermost atom lies at a depth of 0.0 Å for O and 1.4 Å for Si", "hse06_gap_eV": 7.83, "r2scan_rvv10_gap_without_spin_orbit_coupling_eV": 6.53, "spin_orbit_coupling_included": false, "bare_ionisation_energy_eV": 11.59, "bare_electron_affinity_eV": 3.76}, "film": {"formula": "CuI", "space_group": "F-43m", "lattice_lengths_A": [5.985, 5.985, 5.985], "face": "(110)", "cells_in_the_ending": 1, "outer_planes_before_relaxing": "CuI, CuI at 2.1 Å", "on_the_relaxed_bare_face": "each element's outermost atom lies at a depth of 0.0 Å for I and 1.4 Å for Cu", "note": "The lattice lengths are the unstrained crystal's, and the bare levels the strained film's.", "hse06_gap_eV": 2.56, "r2scan_rvv10_gap_without_spin_orbit_coupling_eV": 1.67, "spin_orbit_coupling_included": true, "bare_ionisation_energy_eV": 5.54, "bare_electron_affinity_eV": 2.98}, "fit": "5 cells of CuI(110) on 5 of SiO₂(110), with [1-12] along [001], in 126.1 Å² and 255 atoms; the film is strained by +3.4% and −3.7% in the plane and −0.4% along its normal", "values": {"valence_offset_eV": 4.27, "conduction_offset_eV": -1.0, "work_of_separation_J_per_m2": 0.64, "shortest_distance_across_A": 1.89, "interface_dipole_eV": -1.78, "alignment": "straddling (type I), with the lower conduction edge in CuI and the higher valence edge in CuI"}, "standard_errors": {}, "definitions": {"valence_offset_eV": "The film's valence edge less the substrate's.", "conduction_offset_eV": "The film's conduction edge less the substrate's.", "work_of_separation_J_per_m2": "The energy to part the interface into two relaxed slabs, with the film still strained.", "shortest_distance_across_A": "The shortest distance between an atom of the substrate and one of the film.", "interface_dipole_eV": "How far joining raises the film's levels against the substrate's, from where a common vacuum level puts them."}, "search": ["the learned potential PET-MAD, with D3's dispersion, relaxed 32 placings, and has a work of separation of 0.68 J/m² for this one", "SiO₂ ends, before relaxing and in one cell of its face, in O, Si at 0.5 Å, O at 1.0 Å, O at 1.7 Å", "CuI ends, before relaxing and in one cell of its face, in CuI, CuI at 2.1 Å"], "other_endings": [], "bonding": "shortest distance across 1.89 Å (Cu–O, the film's atom first); contacts within 1.17 times their covalent radii and 0.7 Å of both atoms' shortest: Cu–O 3.2 per nm² at 1.89–2.00 Å, I–Si 2.4 per nm² at 2.54–2.78 Å", "structure": {"cell_A": [[-5.3, 5.017, 0.0], [-14.525, -10.035, 0.0], [0.0, 0.0, 50.4]], "symbols": "O Si O O Si O O Si O O Si O O Si O O Si O O Si O O Si O O Si O O Si O O Si O O Si O O Si O O Si O O Si O O Si O O Si O O Si O O Si O O Si O O Si O O Si O O Si O O Si O O Si O O Si O O Si O O Si O O Si O O Si O O Si O O Si O O Si O O Si O O Si O O Si O O Si O O Si O O Si O O Si O O Si O O Si O O Si O O Si O O Si O O Si O O Si O O Si O O Si O O Si O O Si O O Si O O Si O O Si O O Si O Cu I Cu I Cu I Cu I Cu I Cu I Cu I Cu I Cu I Cu I Cu I Cu I Cu I Cu I Cu I Cu I Cu I Cu I Cu I Cu I Cu I Cu I Cu I Cu I Cu I Cu I Cu I Cu I Cu I Cu I Cu I Cu I Cu I Cu I Cu I Cu I Cu I Cu I Cu I Cu I Cu I Cu I Cu I Cu I Cu I", "substrate_atoms": 165, "positions_from_the_learned_potential_A": [[-14.07, -2.94, 6.73], [-12.89, -2.54, 7.59], [-12.3, -1.07, 7.87], [-12.07, -3.53, 8.55], [-12.27, -5.05, 9.08], [-8.75, -5.29, 9.61], [-11.54, -0.28, 10.3], [-14.79, -5.02, 10.83], [-14.61, -3.49, 11.32], [-9.45, -6.0, 12.07], [-14.94, -2.51, 12.56], [-11.43, -2.78, 13.05], [-13.94, -2.78, 13.8], [-12.42, -2.51, 14.29], [-12.24, -0.98, 14.78], [-12.1, -3.49, 15.52], [-12.29, -5.02, 16.01], [-8.78, -5.29, 16.5], [-11.56, -0.27, 17.25], [-14.8, -5.02, 17.74], [-14.61, -3.49, 18.23], [-9.45, -6.0, 18.98], [-14.94, -2.51, 19.47], [-11.44, -2.68, 19.97], [-13.95, -2.81, 20.71], [-12.45, -2.47, 21.2], [-12.42, -0.96, 21.77], [-12.02, -3.47, 22.4], [-12.24, -4.93, 23.02], [-8.78, -4.98, 23.61], [-11.5, -0.08, 24.09], [-14.86, -4.73, 24.67], [-15.0, -3.43, 25.48], [-9.05, -2.94, 6.73], [-7.87, -2.54, 7.59], [-7.28, -1.07, 7.87], [-7.04, -3.53, 8.55], [-12.55, -0.03, 9.08], [-9.02, -0.28, 9.61], [-6.51, -0.28, 10.3], [-9.76, -5.02, 10.83], [-9.59, -3.49, 11.32], [-9.72, -0.98, 12.07], [-9.91, -2.51, 12.56], [-6.4, -2.78, 13.05], [-8.91, -2.78, 13.8], [-7.4, -2.51, 14.29], [-7.21, -0.98, 14.78], [-7.08, -3.49, 15.52], [-7.26, -5.02, 16.01], [-9.05, -0.27, 16.5], [-6.54, -0.27, 17.25], [-9.78, -5.02, 17.74], [-9.59, -3.49, 18.23], [-9.72, -0.98, 18.98], [-9.91, -2.51, 19.47], [-6.41, -2.69, 19.96], [-8.94, -2.83, 20.7], [-7.45, -2.44, 21.16], [-7.46, -0.91, 21.68], [-7.07, -3.41, 22.39], [-7.32, -4.89, 22.94], [-8.9, -0.03, 23.8], [-6.4, -0.51, 24.06], [-9.83, -4.42, 24.7], [-9.85, -2.91, 25.11], [-9.32, 2.08, 6.73], [-8.14, 2.48, 7.59], [-2.26, -1.07, 7.87], [-7.32, 1.49, 8.55], [-7.52, -0.03, 9.08], [-4.0, -0.28, 9.61], [-1.49, -0.28, 10.3], [-10.04, -0.0, 10.83], [-9.86, 1.53, 11.32], [-4.7, -0.98, 12.07], [-4.89, -2.51, 12.56], [-6.67, 2.24, 13.05], [-9.19, 2.24, 13.8], [-7.67, 2.51, 14.29], [-2.19, -0.98, 14.78], [-7.35, 1.53, 15.52], [-7.54, 0.0, 16.01], [-4.03, -0.27, 16.5], [-1.51, -0.27, 17.25], [-10.05, 0.0, 17.74], [-9.86, 1.53, 18.23], [-4.7, -0.98, 18.98], [-4.89, -2.51, 19.47], [-6.66, 2.17, 19.96], [-9.18, 2.22, 20.72], [-7.65, 2.45, 21.19], [-2.09, -1.02, 21.63], [-7.28, 1.53, 22.48], [-7.48, 0.01, 23.01], [-3.97, -0.39, 23.35], [-1.46, -0.29, 24.1], [-10.15, 0.74, 24.39], [-4.89, -2.73, 24.08], [-4.3, 2.08, 6.73], [-3.12, 2.48, 7.59], [-17.06, -6.09, 7.87], [-2.29, 1.49, 8.55], [-2.5, -0.03, 9.08], [-18.8, -5.29, 9.61], [-16.29, -5.3, 10.3], [-5.01, -0.0, 10.83], [-4.84, 1.53, 11.32], [-4.97, 4.03, 12.07], [-5.16, 2.51, 12.56], [-16.18, -7.8, 13.05], [-4.16, 2.24, 13.8], [-2.65, 2.51, 14.29], [-16.99, -6.0, 14.78], [-2.32, 1.53, 15.52], [-2.51, 0.0, 16.01], [-18.83, -5.29, 16.5], [-16.31, -5.29, 17.25], [-5.03, 0.0, 17.74], [-4.84, 1.53, 18.23], [-4.97, 4.03, 18.98], [-5.16, 2.51, 19.47], [-16.17, -7.87, 19.94], [-4.16, 2.25, 20.71], [-2.63, 2.45, 21.16], [-16.87, -6.06, 21.65], [-2.33, 1.47, 22.42], [-2.5, -0.07, 22.85], [-18.76, -5.53, 23.34], [-16.23, -5.41, 24.15], [-4.94, -1.12, 24.45], [-4.53, -0.94, 25.94], [-13.8, -7.96, 6.73], [-12.62, -7.56, 7.59], [-12.03, -6.09, 7.87], [-17.09, -3.53, 8.55], [-17.3, -5.05, 9.08], [-13.78, -5.29, 9.61], [-11.26, -5.3, 10.3], [-19.81, -5.02, 10.83], [-14.34, -8.51, 11.32], [-14.48, -6.0, 12.07], [-14.66, -7.53, 12.56], [-16.45, -2.78, 13.05], [-13.66, -7.8, 13.8], [-12.15, -7.53, 14.29], [-11.96, -6.0, 14.78], [-17.12, -3.49, 15.52], [-17.31, -5.02, 16.01], [-13.8, -5.29, 16.5], [-11.29, -5.29, 17.25], [-14.53, -10.03, 17.74], [-14.34, -8.51, 18.23], [-14.48, -6.0, 18.98], [-14.66, -7.53, 19.47], [-16.44, -2.74, 20.03], [-13.67, -7.77, 20.73], [-12.16, -7.54, 21.26], [-11.99, -6.06, 21.9], [-17.18, -3.58, 22.47], [-17.23, -5.13, 22.9], [-13.76, -5.05, 23.56], [-11.24, -5.1, 24.28], [-5.25, 4.92, 24.49], [-13.99, -9.45, 25.77], [-12.47, -0.65, 42.28], [-10.64, 0.52, 43.67], [-5.31, -3.09, 41.57], [-7.76, -1.97, 41.47], [-12.14, -1.33, 39.6], [-10.52, 0.68, 39.3], [-5.53, -2.75, 37.29], [-7.89, -1.72, 37.29], [-12.14, -1.25, 35.19], [-10.54, 0.79, 35.19], [-5.53, -2.75, 33.08], [-7.89, -1.72, 33.08], [-12.17, -1.3, 30.94], [-10.5, 0.7, 31.01], [-5.1, -2.83, 28.89], [-7.65, -1.89, 28.79], [-10.55, -2.38, 26.77], [-10.34, 0.39, 26.94], [-8.5, 0.36, 42.28], [-6.68, 1.52, 43.67], [-6.64, 2.93, 41.57], [-3.79, -0.97, 41.47], [-8.17, -0.32, 39.6], [-6.55, 1.68, 39.3], [-6.86, 3.27, 37.29], [-3.92, -0.72, 37.29], [-8.18, -0.25, 35.19], [-6.57, 1.79, 35.19], [-6.86, 3.27, 33.08], [-3.92, -0.72, 33.08], [-8.12, -0.32, 30.75], [-6.57, 1.75, 31.03], [-6.99, 3.06, 28.83], [-3.89, -0.63, 29.03], [-8.02, 0.73, 28.32], [-6.62, 2.02, 26.56], [-4.54, 1.36, 42.28], [-2.71, 2.52, 43.67], [-17.2, -6.1, 41.57], [-19.65, -4.98, 41.47], [-4.21, 0.68, 39.6], [-17.11, -7.35, 39.3], [-17.42, -5.76, 37.29], [-14.48, -9.75, 37.29], [-4.21, 0.76, 35.19], [-17.13, -7.24, 35.19], [-17.42, -5.76, 33.08], [-14.48, -9.75, 33.08], [-4.16, 0.84, 31.07], [-17.1, -7.21, 31.02], [-17.49, -5.83, 28.84], [-14.56, -9.87, 29.05], [-4.33, 0.74, 26.78], [-17.28, -7.33, 26.81], [-15.1, -7.67, 42.28], [-13.27, -6.51, 43.67], [-13.24, -5.1, 41.57], [-15.69, -3.98, 41.47], [-14.77, -8.35, 39.6], [-13.15, -6.34, 39.3], [-13.46, -4.76, 37.29], [-15.82, -3.73, 37.29], [-14.77, -8.27, 35.19], [-13.17, -6.24, 35.19], [-13.46, -4.76, 33.08], [-15.82, -3.73, 33.08], [-14.75, -8.25, 31.0], [-13.17, -6.21, 30.95], [-13.6, -4.82, 28.78], [-15.95, -3.75, 28.85], [-14.99, -8.33, 27.03], [-13.37, -6.26, 26.66], [-11.13, -6.67, 42.28], [-9.31, -5.5, 43.67], [-9.27, -4.1, 41.57], [-11.72, -2.98, 41.47], [-10.8, -7.35, 39.6], [-9.18, -5.34, 39.3], [-9.49, -3.76, 37.29], [-11.85, -2.73, 37.29], [-10.81, -7.27, 35.19], [-9.2, -5.24, 35.19], [-9.49, -3.76, 33.08], [-11.85, -2.73, 33.08], [-10.8, -7.28, 30.95], [-9.21, -5.22, 30.94], [-9.46, -3.78, 28.66], [-11.89, -2.83, 28.85], [-11.04, -7.47, 26.51], [-9.08, -5.58, 26.86]], "relaxed_positions_A": [[-14.07, -2.94, 6.73], [-12.89, -2.54, 7.59], [-12.3, -1.07, 7.87], [-12.07, -3.53, 8.55], [-12.27, -5.05, 9.08], [-8.75, -5.29, 9.61], [-11.54, -0.28, 10.3], [-14.79, -5.02, 10.83], [-14.61, -3.49, 11.32], [-9.45, -6.0, 12.07], [-14.94, -2.51, 12.56], [-11.43, -2.78, 13.05], [-13.94, -2.78, 13.8], [-12.42, -2.51, 14.29], [-12.24, -0.98, 14.78], [-12.1, -3.49, 15.52], [-12.29, -5.02, 16.01], [-8.78, -5.29, 16.5], [-11.56, -0.27, 17.25], [-14.8, -5.02, 17.74], [-14.61, -3.49, 18.23], [-9.45, -6.0, 18.98], [-14.94, -2.51, 19.47], [-11.45, -2.67, 19.94], [-13.94, -2.81, 20.7], [-12.44, -2.47, 21.19], [-12.42, -0.96, 21.75], [-11.99, -3.48, 22.36], [-12.22, -4.94, 23.0], [-8.76, -5.0, 23.61], [-11.46, -0.1, 24.06], [-14.82, -4.77, 24.69], [-15.03, -3.39, 25.36], [-9.05, -2.94, 6.73], [-7.87, -2.54, 7.59], [-7.28, -1.07, 7.87], [-7.04, -3.53, 8.55], [-12.55, -0.03, 9.08], [-9.02, -0.28, 9.61], [-6.51, -0.28, 10.3], [-9.76, -5.02, 10.83], [-9.59, -3.49, 11.32], [-9.72, -0.98, 12.07], [-9.91, -2.51, 12.56], [-6.4, -2.78, 13.05], [-8.91, -2.78, 13.8], [-7.4, -2.51, 14.29], [-7.21, -0.98, 14.78], [-7.08, -3.49, 15.52], [-7.26, -5.02, 16.01], [-9.05, -0.27, 16.5], [-6.54, -0.27, 17.25], [-9.78, -5.02, 17.74], [-9.59, -3.49, 18.23], [-9.72, -0.98, 18.98], [-9.91, -2.51, 19.47], [-6.42, -2.69, 19.95], [-8.94, -2.84, 20.69], [-7.45, -2.45, 21.17], [-7.47, -0.92, 21.66], [-7.07, -3.42, 22.37], [-7.31, -4.9, 22.94], [-8.88, -0.03, 23.79], [-6.37, -0.53, 24.02], [-9.81, -4.42, 24.71], [-9.81, -2.9, 25.08], [-9.32, 2.08, 6.73], [-8.14, 2.48, 7.59], [-2.26, -1.07, 7.87], [-7.32, 1.49, 8.55], [-7.52, -0.03, 9.08], [-4.0, -0.28, 9.61], [-1.49, -0.28, 10.3], [-10.04, -0.0, 10.83], [-9.86, 1.53, 11.32], [-4.7, -0.98, 12.07], [-4.89, -2.51, 12.56], [-6.67, 2.24, 13.05], [-9.19, 2.24, 13.8], [-7.67, 2.51, 14.29], [-2.19, -0.98, 14.78], [-7.35, 1.53, 15.52], [-7.54, 0.0, 16.01], [-4.03, -0.27, 16.5], [-1.51, -0.27, 17.25], [-10.05, 0.0, 17.74], [-9.86, 1.53, 18.23], [-4.7, -0.98, 18.98], [-4.89, -2.51, 19.47], [-6.67, 2.16, 19.93], [-9.17, 2.22, 20.7], [-7.64, 2.46, 21.18], [-2.07, -1.02, 21.6], [-7.27, 1.52, 22.45], [-7.46, 0.01, 23.0], [-3.94, -0.42, 23.32], [-1.41, -0.3, 24.07], [-10.13, 0.73, 24.41], [-4.88, -2.74, 24.04], [-4.3, 2.08, 6.73], [-3.12, 2.48, 7.59], [-17.06, -6.09, 7.87], [-2.29, 1.49, 8.55], [-2.5, -0.03, 9.08], [-18.8, -5.29, 9.61], [-16.29, -5.3, 10.3], [-5.01, -0.0, 10.83], [-4.84, 1.53, 11.32], [-4.97, 4.03, 12.07], [-5.16, 2.51, 12.56], [-16.18, -7.8, 13.05], [-4.16, 2.24, 13.8], [-2.65, 2.51, 14.29], [-16.99, -6.0, 14.78], [-2.32, 1.53, 15.52], [-2.51, 0.0, 16.01], [-18.83, -5.29, 16.5], [-16.31, -5.29, 17.25], [-5.03, 0.0, 17.74], [-4.84, 1.53, 18.23], [-4.97, 4.03, 18.98], [-5.16, 2.51, 19.47], [-16.17, -7.87, 19.91], [-4.16, 2.25, 20.7], [-2.63, 2.45, 21.16], [-16.86, -6.07, 21.63], [-2.31, 1.46, 22.39], [-2.47, -0.08, 22.85], [-18.72, -5.58, 23.36], [-16.18, -5.46, 24.12], [-4.91, -1.14, 24.43], [-4.51, -0.95, 25.92], [-13.8, -7.96, 6.73], [-12.62, -7.56, 7.59], [-12.03, -6.09, 7.87], [-17.09, -3.53, 8.55], [-17.3, -5.05, 9.08], [-13.78, -5.29, 9.61], [-11.26, -5.3, 10.3], [-19.81, -5.02, 10.83], [-14.34, -8.51, 11.32], [-14.48, -6.0, 12.07], [-14.66, -7.53, 12.56], [-16.45, -2.78, 13.05], [-13.66, -7.8, 13.8], [-12.15, -7.53, 14.29], [-11.96, -6.0, 14.78], [-17.12, -3.49, 15.52], [-17.31, -5.02, 16.01], [-13.8, -5.29, 16.5], [-11.29, -5.29, 17.25], [-14.53, -10.03, 17.74], [-14.34, -8.51, 18.23], [-14.48, -6.0, 18.98], [-14.66, -7.53, 19.47], [-16.44, -2.75, 20.02], [-13.67, -7.77, 20.72], [-12.16, -7.56, 21.27], [-11.97, -6.08, 21.89], [-17.17, -3.61, 22.46], [-17.2, -5.16, 22.91], [-13.74, -5.03, 23.52], [-11.22, -5.1, 24.26], [-5.2, 4.91, 24.51], [-13.96, -9.36, 25.73], [-12.48, -0.65, 42.26], [-10.65, 0.52, 43.65], [-5.32, -3.09, 41.54], [-7.77, -1.97, 41.45], [-12.15, -1.33, 39.57], [-10.53, 0.68, 39.28], [-5.54, -2.75, 37.27], [-7.9, -1.72, 37.27], [-12.15, -1.25, 35.17], [-10.55, 0.79, 35.16], [-5.54, -2.75, 33.06], [-7.9, -1.72, 33.06], [-12.17, -1.31, 30.91], [-10.51, 0.68, 30.99], [-5.08, -2.82, 28.92], [-7.67, -1.86, 28.72], [-10.49, -2.36, 26.75], [-10.35, 0.4, 26.92], [-8.51, 0.36, 42.26], [-6.69, 1.52, 43.65], [-6.65, 2.93, 41.54], [-3.8, -0.97, 41.45], [-8.18, -0.32, 39.57], [-6.57, 1.68, 39.28], [-6.87, 3.27, 37.27], [-3.93, -0.72, 37.27], [-8.19, -0.25, 35.17], [-6.58, 1.79, 35.16], [-6.87, 3.27, 33.06], [-3.93, -0.72, 33.06], [-8.12, -0.33, 30.73], [-6.59, 1.76, 30.99], [-7.02, 3.1, 28.82], [-3.93, -0.6, 29.0], [-8.05, 0.81, 28.35], [-6.69, 2.05, 26.52], [-4.55, 1.36, 42.26], [-2.72, 2.52, 43.65], [-17.21, -6.1, 41.54], [-19.66, -4.98, 41.45], [-4.22, 0.68, 39.57], [-17.13, -7.35, 39.28], [-17.43, -5.76, 37.27], [-14.49, -9.75, 37.27], [-4.22, 0.76, 35.17], [-17.14, -7.24, 35.16], [-17.43, -5.76, 33.06], [-14.49, -9.75, 33.06], [-4.18, 0.85, 31.07], [-17.12, -7.2, 30.98], [-17.53, -5.89, 28.78], [-14.57, -9.87, 29.01], [-4.4, 0.78, 26.75], [-17.3, -7.34, 26.69], [-15.11, -7.67, 42.26], [-13.28, -6.51, 43.65], [-13.25, -5.1, 41.54], [-15.7, -3.98, 41.45], [-14.78, -8.35, 39.57], [-13.16, -6.34, 39.28], [-13.47, -4.76, 37.27], [-15.83, -3.73, 37.27], [-14.78, -8.27, 35.17], [-13.18, -6.24, 35.16], [-13.47, -4.76, 33.06], [-15.83, -3.73, 33.06], [-14.77, -8.25, 30.98], [-13.19, -6.2, 30.91], [-13.66, -4.81, 28.77], [-16.01, -3.75, 28.81], [-15.03, -8.3, 27.05], [-13.41, -6.22, 26.6], [-11.14, -6.67, 42.26], [-9.32, -5.5, 43.65], [-9.28, -4.1, 41.54], [-11.73, -2.98, 41.45], [-10.81, -7.35, 39.57], [-9.2, -5.34, 39.28], [-9.5, -3.76, 37.27], [-11.86, -2.73, 37.27], [-10.82, -7.27, 35.17], [-9.21, -5.24, 35.16], [-9.5, -3.76, 33.06], [-11.86, -2.73, 33.06], [-10.83, -7.28, 30.93], [-9.21, -5.22, 30.91], [-9.48, -3.74, 28.69], [-11.91, -2.83, 28.79], [-11.04, -7.53, 26.52], [-9.13, -5.58, 26.87]], "largest_force_eV_per_A": 0.05}, "notes_on_the_results": {"warnings": ["Alone, the slab of SiO₂ has states deep in its gap, as a face that isn't fully reconstructed does. Its bare levels, the dipole and the work may therefore be far from a real surface's, and so may the line-up where the crystals hardly bond.", "The joined cell has rearranged, moving an atom of O in SiO₂ by 2.6 Å and an atom of Cu in CuI by 2.0 Å, and another search could end elsewhere.", "Alone, the slab of SiO₂ has rearranged, moving an atom of O by 2.4 Å, much as in the joined cell. Its bare levels are that slab's, and the work is measured against it.", "Alone, the slab of CuI has rearranged, moving an atom of Cu by 1.5 Å. Its bare levels are that slab's, and the work is measured against it."]}, "run_times": ["structure search with the learned potential PET-MAD and D3 (255 atoms): 918 s on 16 vCPUs (AMD EPYC).", "r²SCAN+rVV10 potentials and edges of a bulk crystal in our DFT code, 2 runs (2 to 6 atoms): 6 to 13 s each on 16 vCPUs (AMD EPYC, Intel Xeon).", "HSE06 band edges of a bulk crystal in our DFT code, 2 runs (2 to 6 atoms): 7 to 8 s each on 16 vCPUs (AMD EPYC).", "r²SCAN+rVV10 relaxation of a slab in our DFT code, 3 runs (90 to 255 atoms): 200 to 2,811 s each on 16 vCPUs (AMD EPYC, Intel Xeon).", "r²SCAN+rVV10 single point of a slab in our DFT code, 3 runs (90 to 255 atoms): 144 to 904 s each on 16 vCPUs (AMD EPYC, Intel Xeon)."]}